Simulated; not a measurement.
{"formula": "Sr2V2O7", "space_group": "P-1", "property": "lattice thermal conductivity", "of": {"temperature_K": 300}, "method": {"name": "the phonons' Boltzmann equation with three-phonon, four-phonon and isotope scattering, and wave-like tunnelling between branches, on forces from r²SCAN", "program": "The DFT code, phono3py 4.13 and FourPhonon 1.3, with our own scripts for the force constants", "known_error": "In our test of r²SCAN near 300 K on 44 crystals that are bonded in three dimensions, it lay typically 13% above single crystals' measured values and 50% above polycrystals', and one in ten was off by a factor of 2."}, "notes": ["The crystal is taken as perfectly ordered, and any mixing of its elements on one kind of site, as in a solid solution, would usually lower the conductivity, and greatly if their masses differ widely.", "The conductivity is a mean over directions, for the perfect lattice as it is at 0 K, whether or not that survives to this temperature.", "The force constants were fitted to the forces in 142 randomly displaced supercells, with Born charges found by perturbation theory with r²SCAN.", "The strongest bonds set the cubic forces' share, which says little of a loosely held atom.", "The carriers' medians are weighted by the heat that each mode carries, and that of the free path needn't be the product of the other two. These medians follow whichever modes still carry the heat, so more scattering can raise them.", "Branches are counted from the lowest at each wavevector.", "The phonons' mesh has 343 wavevectors, and a listed mode's share of the heat is that of all its equivalent wavevectors together. The modes nearest Γ also stand for the longer waves that the mesh misses, so their shares, and those of the lowest frequencies, depend on the mesh. The four-phonon rates are sampled at random, so the lifetime and share of a mode that is scattered mostly that way can be far off.", "Tunnelling between branches is in the conductivity, and is left out of the shares of the heat and of the medians.", "An element's sites are numbered in the order in which the structure lists them.", "Wavevectors q are in the reciprocal axes of the conventional cell.", "The remaining notes are on the crystal's structure and ground state.", "A crystal with this formula and space group has been made, but this one began from another, predicted structure, and needn't have the same arrangement of atoms.", "In our tests on thirteen oxides of pentavalent V, the gap in r²SCAN was from 13% narrower than the measured one to 30% wider, and more often wider."], "caution": "The crystal's structure or ground state is in some doubt; see the notes after the results.", "values": {"conductivity_W_per_m_K": 1.8, "conductivity_by_axis_W_per_m_K": {"a": 2.1, "b": 1.6, "c": 1.6}, "principal_conductivities_W_per_m_K": [1.5, 1.6, 2.2], "isotopically_pure_conductivity_W_per_m_K": 1.8, "conductivity_in_100_nm_grains_W_per_m_K": 1.5, "conductivity_by_axis_within_one_100_nm_grain_W_per_m_K": {"a": 1.8, "b": 1.4, "c": 1.4}, "frequency_below_which_heat_is_carried_in_100_nm_grains_cm-1": {"50%": 60, "90%": 268}, "percent_of_heat_by_the_lowest_three_branches_in_100_nm_grains": 61, "lattice_thermal_diffusivity_mm2_per_s": 0.82, "isochoric_heat_capacity_MJ_per_m3_K": 2.18, "heat_carriers": {"median_free_path_nm": 13, "median_speed_km_per_s": 2.6, "median_lifetime_ps": 4.5, "percent_of_heat_capacity_that_carries_half_the_heat": 0.76}, "frequency_below_which_heat_is_carried_cm-1": {"50%": 49, "90%": 197}, "percent_of_heat_by_frequency_cm-1": {"0 to 50": 51, "50 to 100": 27, "100 to 150": 9, "150 to 200": 3, "200 to 250": 1, "250 to 300": 1, "300 to 350": 1, "350 to 400": 1, "400 to 450": 0, "over 450": 5}, "percent_of_heat_by_branch": {"1": 27, "2": 26, "3": 14, "4": 4, "5": 3, "6": 3, "7 to 66": 24}, "modes_that_carry_the_most_heat": [{"branch": 2, "at": "q = (0, 0, 1/7)", "equivalent_wavevectors": 2, "frequency_cm-1": 24, "speed_km_per_s": 3.4, "lifetime_ps": 23, "percent_of_heat": 2.7}, {"branch": 1, "at": "q = (0, 1/7, 0)", "equivalent_wavevectors": 2, "frequency_cm-1": 15, "speed_km_per_s": 2.3, "lifetime_ps": 52, "percent_of_heat": 2.5}, {"branch": 2, "at": "q = (1/7, 0, 0)", "equivalent_wavevectors": 2, "frequency_cm-1": 24, "speed_km_per_s": 3.0, "lifetime_ps": 23, "percent_of_heat": 2.2}, {"branch": 3, "at": "q = (0, 1/7, 0)", "equivalent_wavevectors": 2, "frequency_cm-1": 38, "speed_km_per_s": 5.5, "lifetime_ps": 7.6, "percent_of_heat": 2.2}, {"branch": 1, "at": "q = (1/7, 0, 0)", "equivalent_wavevectors": 2, "frequency_cm-1": 22, "speed_km_per_s": 2.7, "lifetime_ps": 29, "percent_of_heat": 2.1}, {"branch": 2, "at": "q = (0, 1/7, 0)", "equivalent_wavevectors": 2, "frequency_cm-1": 19, "speed_km_per_s": 2.8, "lifetime_ps": 28, "percent_of_heat": 2.1}, {"branch": 1, "at": "q = (1/7, 0, 1/7)", "equivalent_wavevectors": 2, "frequency_cm-1": 21, "speed_km_per_s": 2.7, "lifetime_ps": 25, "percent_of_heat": 1.9}, {"branch": 2, "at": "q = (1/7, 0, 1/7)", "equivalent_wavevectors": 2, "frequency_cm-1": 29, "speed_km_per_s": 3.6, "lifetime_ps": 13, "percent_of_heat": 1.8}], "heat_capacity_weighted_anharmonic_linewidth_percent_of_frequency": 3.6, "cubic_forces_at_classical_thermal_displacements_percent_of_harmonic": 15, "four_phonon_percent_of_heat_carrying_phonons_scattering": 16, "tunnelling_percent_of_conductivity": 21}, "structure": {"cell": {"a": 6.844, "b": 7.13, "c": 7.233, "alpha": 88.55, "beta": 63.9, "gamma": 84.57}, "sites": [["Sr", "2i", 0.2142, 0.4235, 0.2256], ["Sr", "2i", 0.2486, 0.8496, 0.8225], ["V", "2i", 0.2193, 0.9405, 0.3467], ["V", "2i", 0.3191, 0.3382, 0.7292], ["O", "2i", 0.0319, 0.9031, 0.6233], ["O", "2i", 0.1496, 0.212, 0.9305], ["O", "2i", 0.1827, 0.4378, 0.599], ["O", "2i", 0.2351, 0.7798, 0.1798], ["O", "2i", 0.3848, 0.1087, 0.2311], ["O", "2i", 0.3891, 0.5122, 0.8412], ["O", "2i", 0.448, 0.8088, 0.4254]], "relaxed_in": "r²SCAN", "starting_structure": "a guess, made by putting other elements into another crystal's structure, and relaxing or resizing it with learned potentials"}, "ground_state": {"method": "r²SCAN", "program": "dft", "energy_above_hull_meV_per_atom": 14, "magnetic_order": "none"}, "notes_on_the_results": {"notes": ["The direction of the lowest principal value lies 35° from c.", "The conductivity would be 17% higher without four-phonon scattering, and unchanged in the relaxation-time approximation.", "Our own correction for the longest sound waves, which phono3py's mesh samples poorly, gives 12% of the conductivity.", "The grains' walls are taken to scatter every phonon. The conductivity in grains includes 0.38 W/(m K) of tunnelling, which was calculated again with the walls' scattering added to the modes' widths. The values by axis within one grain include tunnelling.", "Tunnelling isn't calculated again for the mean values without four-phonon scattering and with one isotope of each element, but is held at 0.38 W/(m K).", "By the fitted force constants, the lowest optical mode at Γ is 54 cm⁻¹, with 69% of its kinetic energy on Sr (38% on Sr2 and 31% on Sr1) and 22% on O; and the lowest mode of the waves that double the cell, at q = (0, 1/2, 0), is 44 cm⁻¹, with 63% of its kinetic energy on Sr (52% on Sr1 and 11% on Sr2), 22% on O and 15% on V (14% on V2). A mode can be low because its atoms are heavy, so these shares needn't show which atom is held most loosely.", "A separate calculation of its harmonic spectrum, by frozen waves, found no imaginary mode at its own wavevectors.", "The remaining notes are on the crystal's structure and ground state.", "The crystal lies 14 meV per atom above another structure of this formula, in space group P4_1."]}, "run_times": {"this_property": ["Drawing of randomly displaced supercells: 5 s on 4 vCPUs (AMD EPYC).", "r²SCAN single point, 120 runs: from 7 s (110 atoms, 2 k-points) to 39 s (110 atoms, 2×2×2 k-mesh) on 16 vCPUs (AMD EPYC), summing to 28 min.", "r²SCAN single point, 26 runs: from 16 s (66 atoms, 2 k-points) to 26 s (66 atoms, 4 k-points) on 4 vCPUs (AMD EPYC), summing to 9.7 min.", "r²SCAN DFPT permittivity and Born charges with their ground state (22 atoms, 36 k-points, further k-points of its own for the field's response): 17 s on 16 vCPUs (AMD EPYC).", "phono3py and FourPhonon, phonon Boltzmann transport with three-phonon scattering and randomly sampled four-phonon processes, after a fit of force constants to given forces (22 atoms, 343 three-phonon q-points): 20 min on 16 vCPUs (AMD EPYC).", "Together these used 14 vCPU-hours."]}}